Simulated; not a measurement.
{"material": "Fm-3m HfN(100) on Fm-3m PbS(100)", "family": "metals on semiconductors and insulators", "design": {"substrate": "PbS", "film": "HfN", "fit": 1}, "method": "One abrupt interface between two stoichiometric slabs in vacuum, at 0 K, with the film strained to the substrate. Indices are on the axes of each space group's standard setting. Each crystal was relaxed beforehand in r²SCAN+rVV10 in VASP. The learned potential PET-MAD ranked its faces and endings, and with D3 chose the arrangement, and but for magnetic metals and some other magnets set the film's thinning and inner displacements and each slab's far face, which DFT holds as they are. r²SCAN+rVV10 in our DFT code (PAW, 480 eV, dipole correction) relaxed up to 6 Å on each side of the interface, and the same atoms of each slab alone, for up to three pairs of endings. The values are those of the pair with the highest work of separation less the cost of its two cuts, which is the potential's less what the bare slabs gain in DFT. Band edges are those of the unstrained bulk crystals in HSE06, plus any spin–orbit shift, lined up by the atoms' potentials in each slab's middle, and followed to the interface along any field there. The spin–orbit shifts of PbS are HSE06's own, on that build. They're how far the whole zone's edges move, against the mean potential, when the coupling is turned on.", "check_against_measurements": {"summary": "The barriers were compared with published measurements on 249 pairs, whatever face was measured and with a pair's two barriers related by its measured gap, and were 0.45 eV off for electrons and 0.53 for holes (root mean square), with the largest misses on wide gaps. Their differences between two substrates under one metal beat predicting none, though for electrons only narrowly without the gaps of over 5 eV, but those between two metals on one substrate didn't: they were 0.44 eV off against 0.38, though 70% of those measured at 0.2 eV or more had the right sign. The works were compared with those of 62 pairs, mostly from liquid drops on ceramics or glass and then raised by 28% (the median by which the solid metals' calculated surface energies exceed their liquids' measured surface tensions), and were 0.76 J/m² too high on average, most of all on nitrides, SiC and diamond, and their differences were worse than predicting none (1.04 against 0.54 J/m²). The dipole is unchecked. Where two metals' barriers were calculated to differ by 0.65 eV or more, the measured difference was typically a third of that, so a ranking of metals is the calculation's, and may not hold in real contacts. The 25 electron barriers that were calculated at 0.6 eV or less, with 1.5 eV or more for holes, were 0.5 eV too low on average. About a fifth of the library was added after this comparison: most of its magnets, ordered alloys and semimetals, every crystal of over 24 atoms, and those with Pr, Nd or a noble gas. Eleven electron barriers with those metals, seven of them Cr's, were then 0.77 eV off, or 0.43 without Cr on BN, which was 2.2 eV too low. Three more were stopped unfinished.", "properties": {"electron barrier": {"bar": "missed, with an error in a change of substrate of 0.63 eV, against a bar of 0.40 and 1.31 for predicting no change", "least_change_taken_as_resolved": "0.65 eV"}, "hole barrier": {"bar": "missed, with an error in a change of substrate of 0.80 eV, against a bar of 0.40 and 1.71 for predicting no change", "least_change_taken_as_resolved": "0.8 eV"}}, "failed": {"a barrier's change between two metals on one substrate": "an error of 0.44 eV, against a bar of 0.40 and 0.38 for predicting no change", "work of separation": "an error in a change of 1.04 J/m², against a bar of 0.45 and 0.54 for predicting no change"}}, "known_limit": "Against measurements of liquid metals on crystals with a gap, this method's works of separation did worse than predicting no change. They are those of ideal, clean faces, and can be many times the measured ones, above all on diamond, SiC and nitrides. Our DFT code often warns that a k-mesh, which is shifted off Γ, lacks the crystal's symmetry. For 107 bulk crystals with that warning, the HSE06 gaps were within 0.1 eV of VASP's. Its effect on the slabs is untested.", "warnings": ["Nothing tests how far the two crystals would react in time, or whether this interface could be grown. Other faces, endings or oxygen contents can give very different values."], "caution": "Some of these results are doubtful; see the notes after them.", "substrate": {"formula": "PbS", "space_group": "Fm-3m", "lattice_lengths_A": [5.944, 5.944, 5.944], "face": "(100)", "cells_in_the_ending": 1, "outer_planes_before_relaxing": "PbS, PbS at 3.0 Å", "on_the_relaxed_bare_face": "each element's outermost atom lies at a depth of 0.0 Å for Pb and 0.0 Å for S", "hse06_gap_eV": 0.3, "r2scan_rvv10_gap_without_spin_orbit_coupling_eV": 0.59, "spin_orbit_coupling_included": true, "bare_ionisation_energy_eV": 4.4, "bare_electron_affinity_eV": 4.1}, "film": {"formula": "HfN", "space_group": "Fm-3m", "lattice_lengths_A": [4.514, 4.514, 4.514], "face": "(100)", "cells_in_the_ending": 1, "outer_planes_before_relaxing": "HfN, HfN at 2.3 Å", "on_the_relaxed_bare_face": "each element's outermost atom lies at a depth of 0.0 Å for N and 0.2 Å for Hf", "note": "The lattice lengths are the unstrained crystal's, and the bare levels the strained film's.", "bare_work_function_eV": 2.14}, "fit": "9 cells of HfN(100) on 5 of PbS(100), with [01-1] along [01-3], in 88.3 Å² and 188 atoms; the film is strained by −1.8% and −1.8% in the plane and +0.8% along its normal", "values": {"electron_barrier_eV": 0.05, "hole_barrier_eV": 0.26, "work_of_separation_J_per_m2": 1.53, "shortest_distance_across_A": 2.5, "interface_dipole_eV": -2.01}, "standard_errors": {"electron_barrier_eV": 0.2, "hole_barrier_eV": 0.2, "interface_dipole_eV": 0.2}, "definitions": {"electron_barrier_eV": "The substrate's conduction edge less the Fermi level.", "hole_barrier_eV": "The Fermi level less the substrate's valence edge.", "work_of_separation_J_per_m2": "The energy to part the interface into two relaxed slabs, with the film still strained.", "shortest_distance_across_A": "The shortest distance between an atom of the substrate and one of the film.", "interface_dipole_eV": "How far joining raises the film's levels against the substrate's, from where a common vacuum level puts them.", "standard_errors": "Rough allowances for tied endings, a field in a slab, charge in r²SCAN's bands or a semimetal's gap on the k-mesh. They aren't statistical, and leave out the method's own error."}, "search": ["the learned potential PET-MAD, with D3's dispersion, relaxed 32 placings, and has a work of separation of 1.23 J/m² for this one", "PbS ends, before relaxing and in one cell of its face, in PbS, PbS at 3.0 Å", "HfN ends, before relaxing and in one cell of its face, in HfN, HfN at 2.3 Å"], "other_endings": [], "bonding": "shortest distance across 2.50 Å (Hf–S, the film's atom first); contacts within 1.17 times their covalent radii and 0.7 Å of both atoms' shortest: Hf–S 9.1 per nm² at 2.50–2.85 Å, Hf–Pb 4.5 per nm² at 3.12–3.25 Å", "structure": {"cell_A": [[4.203, 8.407, 0.0], [-8.407, 4.203, 0.0], [0.0, 0.0, 50.4]], "symbols": "Pb S Pb S Pb S Pb S Pb S Pb S Pb S Pb S Pb S Pb S Pb S Pb S Pb S Pb S Pb S Pb S Pb S Pb S Pb S Pb S Pb S Pb S Pb S Pb S Pb S Pb S Pb S Pb S Pb S Pb S Pb S Pb S Pb S Pb S Pb S Pb S Pb S Pb S Pb S Pb S Hf N Hf N Hf N Hf N Hf N Hf N Hf N Hf N Hf N Hf N Hf N Hf N Hf N Hf N Hf N Hf N Hf N Hf N Hf N Hf N Hf N Hf N Hf N Hf N Hf N Hf N Hf N Hf N Hf N Hf N Hf N Hf N Hf N Hf N Hf N Hf N Hf N Hf N Hf N Hf N Hf N Hf N Hf N Hf N Hf N Hf N Hf N Hf N Hf N Hf N Hf N Hf N Hf N Hf N", "substrate_atoms": 80, "positions_from_the_learned_potential_A": [[-2.1, 6.31, 7.42], [-4.2, 4.21, 7.47], [-4.2, 4.2, 10.24], [-2.1, 6.3, 10.2], [-2.1, 6.3, 13.35], [-4.2, 4.2, 13.35], [-4.2, 4.2, 16.33], [-2.1, 6.3, 16.33], [-2.1, 6.3, 19.3], [-4.2, 4.2, 19.3], [-4.2, 4.2, 22.27], [-2.1, 6.3, 22.27], [-2.09, 6.29, 25.19], [-4.25, 4.14, 25.11], [-2.54, 3.05, 28.51], [-0.81, 5.45, 28.85], [-2.1, 10.51, 7.42], [-4.2, 8.41, 7.47], [-4.2, 8.4, 10.24], [-2.1, 10.51, 10.2], [-2.1, 10.51, 13.35], [-4.2, 8.41, 13.35], [-4.2, 8.41, 16.33], [-2.1, 10.51, 16.33], [-2.1, 10.51, 19.3], [-4.2, 8.41, 19.3], [-4.2, 8.41, 22.27], [-2.1, 10.51, 22.27], [-1.95, 10.38, 25.01], [-4.22, 8.38, 25.13], [-2.8, 7.37, 28.3], [-0.89, 9.24, 28.97], [-6.3, 6.31, 7.42], [-8.4, 4.21, 7.47], [-4.2, 12.61, 10.24], [-6.3, 6.3, 10.2], [-6.3, 6.3, 13.35], [0.0, 0.0, 13.35], [0.0, 0.0, 16.33], [-6.3, 6.3, 16.33], [-6.3, 6.3, 19.3], [0.0, 0.0, 19.3], [0.0, 0.0, 22.27], [-6.3, 6.3, 22.27], [-6.28, 6.49, 25.28], [4.14, 8.33, 25.27], [-7.02, 3.78, 27.68], [-4.78, 5.15, 29.12], [2.11, 6.31, 7.42], [0.01, 4.21, 7.47], [0.0, 4.2, 10.24], [2.11, 6.3, 10.2], [2.1, 6.3, 13.35], [0.0, 4.2, 13.35], [0.0, 4.2, 16.33], [2.1, 6.3, 16.33], [2.1, 6.3, 19.3], [0.0, 4.2, 19.3], [0.0, 4.2, 22.27], [2.1, 6.3, 22.27], [2.11, 6.34, 25.23], [-0.02, 4.15, 25.16], [-6.44, 7.55, 28.49], [-4.37, 10.36, 28.98], [-2.1, 2.1, 7.42], [0.01, 8.41, 7.47], [0.0, 8.4, 10.24], [-2.1, 2.1, 10.2], [-2.1, 2.1, 13.35], [0.0, 8.41, 13.35], [0.0, 8.41, 16.33], [-2.1, 2.1, 16.33], [-2.1, 2.1, 19.3], [0.0, 8.41, 19.3], [0.0, 8.41, 22.27], [-2.1, 2.1, 22.27], [-2.11, 2.23, 25.35], [-0.05, 8.33, 25.13], [1.4, 7.31, 28.39], [-0.07, 1.49, 28.87], [0.98, 6.22, 42.76], [-1.12, 5.52, 42.98], [-1.12, 5.52, 40.58], [0.98, 6.22, 40.6], [0.98, 6.22, 38.32], [-1.12, 5.52, 38.32], [-1.12, 5.52, 36.04], [0.98, 6.21, 36.08], [0.98, 6.24, 33.78], [-1.11, 5.53, 33.71], [-1.11, 5.51, 31.36], [0.97, 6.2, 31.58], [2.39, 9.02, 42.76], [0.28, 8.32, 42.98], [0.28, 8.32, 40.58], [2.39, 9.02, 40.6], [2.38, 9.02, 38.32], [0.28, 8.32, 38.32], [0.28, 8.31, 36.04], [2.38, 9.02, 36.08], [2.37, 9.0, 33.79], [0.27, 8.32, 33.66], [0.27, 8.36, 31.23], [2.37, 9.02, 31.56], [-0.42, 3.41, 42.76], [-2.52, 2.71, 42.98], [-2.52, 2.71, 40.58], [-0.42, 3.41, 40.6], [-0.42, 3.41, 38.32], [-2.52, 2.71, 38.32], [-2.52, 2.71, 36.03], [-0.42, 3.41, 36.1], [-0.42, 3.41, 33.83], [-2.53, 2.71, 33.74], [-2.52, 2.72, 31.55], [-0.42, 3.42, 31.59], [-4.62, 9.02, 42.76], [1.69, 4.11, 42.98], [1.68, 4.11, 40.58], [-4.62, 9.02, 40.6], [-4.62, 9.02, 38.32], [1.68, 4.12, 38.32], [1.68, 4.11, 36.03], [-4.62, 9.02, 36.07], [-4.59, 9.01, 33.77], [1.69, 4.12, 33.72], [1.68, 4.11, 31.52], [-4.61, 8.99, 31.6], [-3.22, 11.82, 42.76], [3.09, 6.92, 42.98], [3.08, 6.92, 40.58], [-3.22, 11.82, 40.6], [-3.22, 11.82, 38.32], [3.08, 6.92, 38.32], [3.08, 6.92, 36.02], [-3.22, 11.81, 36.06], [-3.22, 11.8, 33.76], [3.09, 6.91, 33.65], [3.09, 6.9, 31.3], [-3.2, 11.81, 31.51], [-6.02, 6.22, 42.76], [0.28, 1.31, 42.98], [0.28, 1.31, 40.58], [-6.02, 6.22, 40.6], [-6.02, 6.22, 38.32], [0.28, 1.31, 38.32], [0.28, 1.31, 36.03], [-6.02, 6.21, 36.1], [-6.02, 6.21, 33.83], [0.28, 1.3, 33.71], [0.26, 1.32, 31.41], [-6.06, 6.21, 31.65], [-1.82, 7.62, 42.76], [-3.92, 6.92, 42.98], [-3.92, 6.92, 40.58], [-1.82, 7.62, 40.6], [-1.82, 7.62, 38.32], [-3.92, 6.92, 38.32], [-3.92, 6.92, 36.05], [-1.82, 7.62, 36.06], [-1.83, 7.63, 33.75], [-3.92, 6.92, 33.68], [-3.98, 6.87, 31.23], [-1.82, 7.62, 31.56], [-0.42, 10.42, 42.76], [-2.52, 9.72, 42.98], [-2.52, 9.72, 40.58], [-0.42, 10.42, 40.6], [-0.42, 10.42, 38.32], [-2.52, 9.72, 38.32], [-2.52, 9.72, 36.05], [-0.42, 10.41, 36.08], [-0.44, 10.4, 33.79], [-2.52, 9.71, 33.72], [-2.56, 9.67, 30.94], [-0.44, 10.44, 31.6], [-3.22, 4.82, 42.76], [-5.32, 4.11, 42.98], [-5.32, 4.11, 40.58], [-3.22, 4.81, 40.6], [-3.22, 4.82, 38.32], [-5.32, 4.12, 38.32], [-5.33, 4.11, 36.03], [-3.22, 4.81, 36.1], [-3.22, 4.83, 33.82], [-5.32, 4.11, 33.7], [-5.31, 4.13, 31.43], [-3.19, 4.83, 31.64]], "relaxed_positions_A": [[-2.1, 6.31, 7.42], [-4.2, 4.21, 7.47], [-4.2, 4.2, 10.24], [-2.1, 6.3, 10.2], [-2.1, 6.3, 13.35], [-4.2, 4.2, 13.35], [-4.2, 4.2, 16.33], [-2.1, 6.3, 16.33], [-2.1, 6.3, 19.3], [-4.2, 4.2, 19.3], [-4.2, 4.2, 22.27], [-2.1, 6.3, 22.27], [-2.08, 6.26, 25.17], [-4.29, 4.18, 25.13], [-2.58, 3.2, 28.46], [-0.8, 5.48, 28.88], [-2.1, 10.51, 7.42], [-4.2, 8.41, 7.47], [-4.2, 8.4, 10.24], [-2.1, 10.51, 10.2], [-2.1, 10.51, 13.35], [-4.2, 8.41, 13.35], [-4.2, 8.41, 16.33], [-2.1, 10.51, 16.33], [-2.1, 10.51, 19.3], [-4.2, 8.41, 19.3], [-4.2, 8.41, 22.27], [-2.1, 10.51, 22.27], [-1.94, 10.35, 25.02], [-4.24, 8.41, 25.12], [-2.79, 7.51, 28.25], [-0.9, 9.34, 29.0], [-6.3, 6.31, 7.42], [-8.4, 4.21, 7.47], [-4.2, 12.61, 10.24], [-6.3, 6.3, 10.2], [-6.3, 6.3, 13.35], [0.0, 0.0, 13.35], [0.0, 0.0, 16.33], [-6.3, 6.3, 16.33], [-6.3, 6.3, 19.3], [0.0, 0.0, 19.3], [0.0, 0.0, 22.27], [-6.3, 6.3, 22.27], [-6.26, 6.43, 25.19], [4.11, 8.39, 25.27], [-7.1, 3.78, 27.63], [-4.76, 5.23, 29.14], [2.11, 6.31, 7.42], [0.01, 4.21, 7.47], [0.0, 4.2, 10.24], [2.11, 6.3, 10.2], [2.1, 6.3, 13.35], [0.0, 4.2, 13.35], [0.0, 4.2, 16.33], [2.1, 6.3, 16.33], [2.1, 6.3, 19.3], [0.0, 4.2, 19.3], [0.0, 4.2, 22.27], [2.1, 6.3, 22.27], [2.12, 6.27, 25.19], [-0.04, 4.18, 25.15], [-6.47, 7.48, 28.44], [-4.44, 10.33, 28.97], [-2.1, 2.1, 7.42], [0.01, 8.41, 7.47], [0.0, 8.4, 10.24], [-2.1, 2.1, 10.2], [-2.1, 2.1, 13.35], [0.0, 8.41, 13.35], [0.0, 8.41, 16.33], [-2.1, 2.1, 16.33], [-2.1, 2.1, 19.3], [0.0, 8.41, 19.3], [0.0, 8.41, 22.27], [-2.1, 2.1, 22.27], [-2.11, 2.22, 25.28], [-0.04, 8.36, 25.13], [1.36, 7.32, 28.34], [-0.14, 1.48, 28.89], [1.0, 6.2, 42.78], [-1.11, 5.5, 43.0], [-1.11, 5.5, 40.61], [0.99, 6.2, 40.62], [0.99, 6.2, 38.34], [-1.11, 5.5, 38.34], [-1.11, 5.51, 36.04], [0.99, 6.2, 36.12], [1.0, 6.23, 33.81], [-1.1, 5.51, 33.71], [-1.1, 5.49, 31.37], [1.0, 6.19, 31.59], [2.4, 9.01, 42.78], [0.3, 8.31, 43.0], [0.29, 8.31, 40.61], [2.4, 9.01, 40.62], [2.4, 9.01, 38.34], [0.29, 8.31, 38.34], [0.3, 8.3, 36.04], [2.39, 9.0, 36.12], [2.39, 8.99, 33.82], [0.29, 8.31, 33.68], [0.29, 8.34, 31.21], [2.38, 9.01, 31.58], [-0.41, 3.4, 42.78], [-2.51, 2.7, 43.0], [-2.51, 2.7, 40.61], [-0.41, 3.4, 40.62], [-0.41, 3.4, 38.34], [-2.51, 2.7, 38.34], [-2.51, 2.7, 36.03], [-0.41, 3.4, 36.14], [-0.4, 3.4, 33.86], [-2.52, 2.7, 33.73], [-2.5, 2.71, 31.54], [-0.41, 3.4, 31.61], [-4.61, 9.01, 42.78], [1.7, 4.1, 43.0], [1.69, 4.1, 40.61], [-4.61, 9.01, 40.62], [-4.61, 9.01, 38.34], [1.69, 4.1, 38.34], [1.7, 4.1, 36.03], [-4.6, 9.01, 36.12], [-4.58, 9.0, 33.79], [1.7, 4.11, 33.72], [1.69, 4.09, 31.53], [-4.6, 8.96, 31.61], [-3.21, 11.81, 42.78], [3.1, 6.9, 43.0], [3.1, 6.9, 40.61], [-3.21, 11.81, 40.62], [-3.21, 11.81, 38.34], [3.1, 6.91, 38.34], [3.1, 6.91, 36.03], [-3.21, 11.8, 36.11], [-3.21, 11.79, 33.79], [3.1, 6.9, 33.67], [3.09, 6.89, 31.26], [-3.18, 11.8, 31.52], [-6.01, 6.2, 42.78], [0.3, 1.3, 43.0], [0.29, 1.3, 40.61], [-6.01, 6.2, 40.62], [-6.01, 6.2, 38.34], [0.29, 1.3, 38.34], [0.29, 1.3, 36.03], [-6.01, 6.2, 36.14], [-6.01, 6.2, 33.85], [0.29, 1.29, 33.7], [0.28, 1.32, 31.39], [-6.04, 6.19, 31.68], [-1.81, 7.61, 42.78], [-3.91, 6.9, 43.0], [-3.91, 6.9, 40.61], [-1.81, 7.6, 40.62], [-1.81, 7.61, 38.34], [-3.91, 6.91, 38.34], [-3.91, 6.9, 36.05], [-1.81, 7.61, 36.11], [-1.82, 7.62, 33.78], [-3.91, 6.91, 33.7], [-3.96, 6.86, 31.21], [-1.8, 7.6, 31.59], [-0.41, 10.41, 42.78], [-2.51, 9.71, 43.0], [-2.51, 9.71, 40.61], [-0.41, 10.41, 40.62], [-0.41, 10.41, 38.34], [-2.51, 9.71, 38.34], [-2.51, 9.71, 36.06], [-0.41, 10.41, 36.13], [-0.43, 10.38, 33.82], [-2.51, 9.71, 33.72], [-2.54, 9.63, 30.98], [-0.42, 10.43, 31.63], [-3.21, 4.8, 42.78], [-5.31, 4.1, 43.0], [-5.31, 4.1, 40.61], [-3.21, 4.8, 40.62], [-3.21, 4.8, 38.34], [-5.31, 4.1, 38.34], [-5.31, 4.11, 36.03], [-3.21, 4.8, 36.14], [-3.2, 4.83, 33.84], [-5.31, 4.1, 33.7], [-5.29, 4.11, 31.43], [-3.17, 4.82, 31.66]], "largest_force_eV_per_A": 0.048}, "notes_on_the_results": {"warnings": ["Spin–orbit coupling may close or invert PbS's gap, so its edges may be out by a few tenths of an eV.", "The Fermi level has reached r²SCAN's own valence band, whose carriers hold it back, so the barriers are less sure. The edges are read just behind the relaxed atoms.", "The joined cell has rearranged, moving an atom of S in PbS by 2.2 Å, and another search could end elsewhere.", "The comparison with measurements had no search of the whole zone, and took every spin–orbit shift from r²SCAN, so it doesn't test how the edges of PbS are found here."]}, "run_times": ["structure search with the learned potential PET-MAD and D3 (188 atoms): 425 s on 16 vCPUs (AMD EPYC).", "r²SCAN+rVV10 potentials and edges of a bulk crystal in our DFT code (2 atoms): 5 s on 16 vCPUs (AMD EPYC).", "HSE06 band edges of a bulk crystal in our DFT code (2 atoms): 8 s on 16 vCPUs (AMD EPYC).", "r²SCAN+rVV10 relaxation of a slab in our DFT code, 3 runs (80 to 188 atoms): 26 to 706 s each on 16 vCPUs (AMD EPYC, Intel Xeon).", "r²SCAN+rVV10 single point of a slab in our DFT code (188 atoms): 348 s on 60 vCPUs (AMD EPYC).", "r²SCAN+rVV10 single point of a slab in our DFT code, 2 runs (80 to 108 atoms): 62 to 239 s each on 16 vCPUs (AMD EPYC, Intel Xeon).", "HSE06 band edges of PbS, at listed points and over the zone, in our DFT code (2 atoms): 9 s on 16 vCPUs (AMD EPYC).", "HSE06 band edges of PbS over the zone, without and with spin–orbit coupling, each started from r²SCAN, in our DFT code (2 atoms): 54 s on 16 vCPUs (Intel Xeon)."]}